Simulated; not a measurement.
{"series": "Adsorption of the methylchlorosilanes on chlorinated monoclinic HfO₂(-111), with 2.3 terminal Cl and 6.9 bridging Cl per nm², beyond DFT", "what_changes": "the number of Cl", "about": "These values are gathered from the members' own records, and the series may have further members that aren't given here. A pair of members is compared in the methods that have both. The methods disagree on it if two put it in opposite orders, each by more than any stated margin, and it's otherwise too close to tell if one is within that margin. Signs are counted likewise. A percentage is null where the mean size is within the margin. Agreement between methods doesn't show that they're right.", "quantities": [{"quantity": "adsorption energy, in eV", "methods_and_checks": ["Plane-wave PAW DFT, with one adsorbate in a periodic slab's cell. A learned potential proposed the poses, r²SCAN+rVV10 relaxed the best, and the other functionals took its lowest structure, which they relaxed again on metals and left as it was elsewhere, so another form may be lower in them. Each value is for the lowest structure found in which the adsorbate stays whole, counted from the clean slab and the free adsorbate, and is negative for binding. A member that reacted in every start, or in effect in its lowest structure, is missing. Reactions weren't searched for and no barrier was calculated, so a member with no remark on a lower product may be only metastable too. Members can also differ in their cell, as each one's coverage shows, and unlike surfaces in their slab's thickness and in how fully they're ended. The methods beyond DFT are single points on r²SCAN+rVV10's structures. The RPA takes the whole slab and PBEsol's orbitals, and rSE adds renormalised single excitations. A CCSD(T)-corrected value is RPA+rSE's on the slab, or failing that r²SCAN+rVV10's, plus CCSD(T)'s difference from it on a capped cluster."], "members": [{"member": "SiMe3Cl", "note": "0.8 per nm²; no bond to the surface; in r²SCAN+rVV10 its class is unchecked against measurements; in RPA+rSE its class is unchecked against measurements", "RPA+rSE": -0.4, "RPA": -0.33, "r²SCAN+rVV10": -0.41, "rev-vdW-DF2": -0.38, "RPBE-D3": -0.4, "HSE06-D3": -0.54, "ωB97M-V": -0.48}, {"member": "SiCl4", "note": "0.8 per nm²; no bond to the surface; in r²SCAN+rVV10 its class is unchecked against measurements; in RPA+rSE its class is unchecked against measurements", "RPA+rSE": -0.35, "RPA": -0.3, "r²SCAN+rVV10": -0.36, "rev-vdW-DF2": -0.33, "RPBE-D3": -0.35, "HSE06-D3": -0.52, "ωB97M-V": -0.43}], "agreement": {"margin": 0.05, "all methods": {"on_each_member's_sign": {"agree": 2, "disagree": 0}, "on_each_pair's_order": {"agree": 0, "disagree": 0, "too_close_to_tell": 1}}, "RPA against RPA+rSE": {"on_each_member's_sign": {"agree": 2, "disagree": 0}, "on_each_pair's_order": {"agree": 0, "disagree": 0, "too_close_to_tell": 1}, "mean_difference": 0.06, "mean_absolute_difference_as_percent_of_the_mean_size": 16.0, "mean_absolute_difference_in_changes_between_members_as_percent_of_their_mean_size": 40.0}, "r²SCAN+rVV10 against RPA+rSE": {"on_each_member's_sign": {"agree": 2, "disagree": 0}, "on_each_pair's_order": {"agree": 0, "disagree": 0, "too_close_to_tell": 1}, "mean_difference": -0.01, "mean_absolute_difference_as_percent_of_the_mean_size": 2.7, "mean_absolute_difference_in_changes_between_members_as_percent_of_their_mean_size": 0.0}, "rev-vdW-DF2 against RPA+rSE": {"on_each_member's_sign": {"agree": 2, "disagree": 0}, "on_each_pair's_order": {"agree": 0, "disagree": 0, "too_close_to_tell": 1}, "mean_difference": 0.02, "mean_absolute_difference_as_percent_of_the_mean_size": 5.3, "mean_absolute_difference_in_changes_between_members_as_percent_of_their_mean_size": 0.0}, "RPBE-D3 against RPA+rSE": {"on_each_member's_sign": {"agree": 2, "disagree": 0}, "on_each_pair's_order": {"agree": 0, "disagree": 0, "too_close_to_tell": 1}, "mean_difference": 0.0, "mean_absolute_difference_as_percent_of_the_mean_size": 0.0, "mean_absolute_difference_in_changes_between_members_as_percent_of_their_mean_size": 0.0}, "HSE06-D3 against RPA+rSE": {"on_each_member's_sign": {"agree": 2, "disagree": 0}, "on_each_pair's_order": {"agree": 0, "disagree": 0, "too_close_to_tell": 1}, "mean_difference": -0.155, "mean_absolute_difference_as_percent_of_the_mean_size": 41.3, "mean_absolute_difference_in_changes_between_members_as_percent_of_their_mean_size": 60.0}, "ωB97M-V against RPA+rSE": {"on_each_member's_sign": {"agree": 2, "disagree": 0}, "on_each_pair's_order": {"agree": 0, "disagree": 0, "too_close_to_tell": 1}, "mean_difference": -0.08, "mean_absolute_difference_as_percent_of_the_mean_size": 21.3, "mean_absolute_difference_in_changes_between_members_as_percent_of_their_mean_size": 0.0}}}]}